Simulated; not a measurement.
{"formula": "Zr3NbAl2", "space_group": "P-3m1", "property": "plasma frequency and Fermi velocity", "method": {"name": "r²SCAN", "program": "The DFT code and BoltzTraP2 26.3.1", "known_error": "In our tests on 28 metals, its plasma frequencies missed the measured ones by 13% in the median and were mostly too high, most of all in the magnets Fe and FeSn, at 1.7 and 2.6 times the measured."}, "notes": ["BoltzTraP2 interpolated the bands from 619 irreducible k-points. The sums over the Fermi surface are at 300 K, without spin–orbit coupling. The plasma frequency is Drude's, unscreened. All electrons are taken to have one mean free path λ, which isn't calculated. Correlations that make electrons heavier are left out.", "These are the figures of the magnetic order that is given, and can change much with that order."], "caution": "The crystal's structure or ground state is in some doubt; see the notes after the results.", "structure": {"cell": {"a": 4.86, "c": 5.769}, "sites": [["Zr", "1a", 0, 0, 0], ["Zr", "2d", "1/3", "2/3", 0.2709], ["Nb", "1b", 0, 0, 0.5], ["Al", "2d", "1/3", "2/3", 0.7604]], "relaxed_in": "r²SCAN", "starting_structure": "a guess, made by putting other elements into another crystal's structure, and relaxing or resizing it with learned potentials"}, "values": {"plasma_frequency_eV": 2.96, "rms_fermi_velocity_1e5_m_per_s": 3.02, "resistivity_times_mean_free_path_1e-16_ohm_m2": 18.0, "lowest_plasma_frequency_eV": 2.6, "highest_plasma_frequency_eV": 3.57, "resistivity_times_mean_free_path_along_best_axis_1e-16_ohm_m2": 12.7, "resistivity_times_mean_free_path_along_worst_axis_1e-16_ohm_m2": 22.8}, "ground_state": {"method": "r²SCAN", "program": "dft", "energy_above_hull_meV_per_atom": 28, "magnetic_order": "antiferromagnetic"}, "notes_on_the_results": {"notes": ["The plasma frequency is 2.60 eV in the ab plane and 3.57 along c, with a root mean square of 2.96. On their own k-mesh, these sums have 0.72 states per eV and atom at the Fermi level.", "The resistivity times λ is 22.8 × 10⁻¹⁶ Ω m² in the ab plane and 12.7 along c, with a harmonic mean of 18.0.", "The remaining notes are on the crystal's structure and ground state.", "Only some starts reach its moments, and DFT often gives such a metal moments that the real one lacks, so this one's may not be real."]}, "run_times": {"this_property": ["r²SCAN single point with band energies, 7 runs (12 atoms, 500 k-points, spin-polarised): from 19 s (bands at 50 k-points) to 41 s (bands at 619 k-points) on 16 vCPUs (AMD EPYC), summing to 3.4 min.", "BoltzTraP2, band interpolation and Boltzmann transport, 4 runs (12 atoms, 18 bands): from 4 s (285 irreducible k-points) to 10 s (619 irreducible k-points) on 4 vCPUs (AMD EPYC), summing to 27 s.", "Together these used 56 vCPU-minutes."]}}